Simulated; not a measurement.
{"formula": "Y2Pt3AgSn4", "space_group": "P-4m2", "property": "electric field gradients and quadrupole couplings", "method": {"name": "r²SCAN", "program": "dft", "known_error": "These runs use's own PAW data, which differ from the ground state's."}, "notes": ["The gradients are for atoms at rest. Vzz is the tensor's principal value of largest size. A site's number counts its element's sites in the structure's order.", "Spin–orbit coupling is left out, which can move the gradients at and beside Pt and Sn. In our tests it moved some heavy elements' by next to nothing, and Bi's in Bi₂Se₃ by over half."], "caution": "Some of these results are doubtful; see the notes after them.", "values": {"sites": {"Y": {"Vzz_1e21_V_per_m2": 3.33, "asymmetry": 0.12}, "Pt1": {"Vzz_1e21_V_per_m2": -6.38, "asymmetry": 0.0, "Vzz_axis": "along c"}, "Pt2": {"Vzz_1e21_V_per_m2": -4.78, "asymmetry": 0.12, "Vzz_axis": "along c (towards a neighbouring Sn)"}, "Ag": {"Vzz_1e21_V_per_m2": -0.53, "asymmetry": 0.0}, "Sn1": {"Vzz_1e21_V_per_m2": -7.39, "asymmetry": 0.0}, "Sn2": {"Vzz_1e21_V_per_m2": -6.99, "asymmetry": 0.0}, "Sn3": {"Vzz_1e21_V_per_m2": 2.7, "asymmetry": 0.03}}}, "structure": {"cell": {"a": 4.433, "c": 11.178}, "sites": [["Y", "2g", 0, 0.5, 0.241], ["Pt", "1a", 0, 0, 0], ["Pt", "2g", 0, 0.5, 0.633], ["Ag", "1b", 0.5, 0.5, 0], ["Sn", "1c", 0.5, 0.5, 0.5], ["Sn", "1d", 0, 0, 0.5], ["Sn", "2g", 0, 0.5, 0.8632]], "relaxed_in": "r²SCAN", "starting_structure": "a guess, made by putting other elements into a known structure and scaling its cell"}, "ground_state": {"method": "r²SCAN", "program": "dft", "energy_above_hull_meV_per_atom": 115, "magnetic_order": "none"}, "notes_on_the_results": {"notes": ["By Löwdin's projections in the DFT code, Pt1's d orbitals hold 9.15 electrons, and dxy + dx²−y² − (dxz + dyz)/2 − dz² is +0.05, with z along the axis of Vzz; Pt2's d orbitals hold 9.09 electrons, and dxy + dx²−y² − (dxz + dyz)/2 − dz² is −0.03, with z along the axis of Vzz. These counts move charge from anions to cations, so they compare only between sites with like neighbours, and to about 0.03 electron. A positive imbalance makes Vzz more positive, but uneven p orbitals, which aren't counted, often outweigh it.", "The gradient at Pt1 and Pt2 is what is left of large parts that cancel.", "At Y, Ag, Sn1, Sn2 and Sn3, a coarser mesh of k-points may change the gradient by up to a quarter, or by 0.04 × 10²¹ V/m² where it is small.", "We haven't compared a gradient at Pt1 and Pt2 with measurement, so the known error doesn't cover it."]}, "run_times": {"this_property": ["r²SCAN single point with electric field gradients (10 atoms, 1,690 k-points): 80 s on 4 vCPUs (Intel Xeon).", "r²SCAN single point with electric field gradients on a coarser k-mesh as a check (10 atoms, 784 k-points): 50 s on 4 vCPUs (Intel Xeon).", "r²SCAN single point (10 atoms, 384 k-points): 38 s on 4 vCPUs (AMD EPYC).", "Together these used 11 vCPU-minutes."]}}